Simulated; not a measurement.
{"formula": "Mg3In11", "space_group": "Immm", "property": "Bader charges", "method": {"name": "r²SCAN, with Bader's analysis of the density", "program": "our DFT code", "known_error": "In our tests on over 100 crystals, our DFT code's and VASP's mean charges of an element differed by 0.01 e in the median, and by about 0.3 e at most, in perchlorates, where our DFT code's match a calculation with all the electrons."}, "notes": ["Sites are numbered by element in the order of the structure's list, and are given only where an element's atoms differ by 0.05 e or more.", "A Bader charge is not an oxidation state: in a salt it's usually smaller, and in an alloy it also counts how the atoms share the space.", "Our own script averages the atoms' charges, and gives any maximum of the density on a bond between two like atoms of a non-metal or metalloid to those atoms.", "Electrons between the atoms, as in an electride, count as an atom's unless the density has a maximum there."], "caution": "The crystal's structure or ground state is in some doubt; see the notes after the results.", "structure": {"cell": {"a": 4.53, "b": 14.191, "c": 11.252}, "sites": [["Mg", "2a", 0, 0, 0], ["Mg", "4i", 0, 0, 0.2861], ["In", "2d", 0.5, 0, 0.5], ["In", "4h", 0, 0.145, 0.5], ["In", "8l", 0, 0.2591, 0.1464], ["In", "8l", 0, 0.3915, 0.3631]], "relaxed_in": "r²SCAN", "starting_structure": "a guess, made by putting other elements into another crystal's structure, and relaxing or resizing it with learned potentials"}, "values": {"mean_charges_e": {"Mg": 1.36, "In": -0.37}, "charges_of_unlike_sites_e": {"Mg1": 1.42, "Mg2": 1.32, "In1": -0.4, "In2": -0.42, "In3": 0.03, "In4": -0.74}, "mean_basin_volumes_Å3": {"Mg": 9.9, "In": 30.2}}, "ground_state": {"method": "r²SCAN", "program": "our DFT code", "energy_above_hull_meV_per_atom": 64, "magnetic_order": "none"}, "notes_on_the_results": {"notes": ["The remaining notes are on the crystal's structure and ground state.", "The crystal's relaxation moved far from the starting structure."]}, "run_times": {"this_property": ["Our DFT code, r²SCAN single point with Bader charges (14 atoms, 288 k-points): 34 s on 16 vCPUs (Intel Xeon)."]}}